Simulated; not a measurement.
{"formula": "La3AuSiS7", "space_group": "P6_3", "property": "surface energy and band edges", "of": {"face": "(1 0 -1 1)", "terminations": ["half a plane of La2S2, with La at 0.66 Å beneath it as cut", "half a plane of La2S2, with S at 0.21 Å beneath it as cut"]}, "method": {"name": "r²SCAN on a slab", "program": "dft"}, "notes": ["The cut leaves half of one plane on each side, and a face that ends in a whole plane can have very different values.", "The slab's two sides differ, so its energy and stress are their means, and any pair of numbers is in the order of the terminations.", "The slab is bare and stoichiometric. A learned potential (PET-OMat) chose its cut.", "The values leave out spin–orbit coupling.", "The remaining notes are on the crystal's structure and ground state.", "The gap in r²SCAN is typically 20 to 30% too narrow, by our tests.", "With spin–orbit coupling a gap in r²SCAN is usually too narrow, so it needn't be nearer the real one than the gap without."], "caution": "Some of these results are doubtful; see the notes after them.", "structure": {"cell": {"a": 10.446, "c": 5.874}, "sites": [["La", "6c", 0.1219, 0.3585, 0], ["Au", "2a", 0, 0, 0.0223], ["Si", "2b", "1/3", "2/3", 0.4115], ["S", "2b", "1/3", "2/3", 0.7702], ["S", "6c", 0.0879, 0.2636, 0.512], ["S", "6c", 0.1183, 0.5915, 0.2712]], "relaxed_in": "r²SCAN", "starting_structure": "a guess, made by putting other elements into another crystal's structure, and relaxing or resizing it with learned potentials", "slab": {"atoms": 120, "thickness_A": 24.6, "surface_cell": {"a": 10.45, "b": 11.98, "gamma": 64.2}}}, "values": {"mean_surface_energy_J_per_m2": null, "ionisation_energy_eV": null, "electron_affinity_eV": null}, "ground_state": {"method": "r²SCAN", "program": "dft", "energy_above_hull_meV_per_atom": 0, "magnetic_order": "none"}, "notes_on_the_results": {"notes": ["As cut, the slab has an electric field inside, from a polar cut or from charge that passes between its sides, and it wasn't relaxed. Another termination of this face needn't have one. Such a field tilts a slab's levels, and makes its energy depend on its thickness. So its figures are unreliable, and none is given as a value.", "The cut breaks 15.1 La–S (2.92 to 3.15 Å) bonds per nm², besides 0.9 Au–Au (2.94 Å) contacts, for the two new faces together."], "on_the_method": {"known_error": "None applies, since it gives no value."}}, "run_times": {"this_property": ["The learned potential PET-OMat, first guess at the structure, which DFT may not use (24 atoms): 10 s on 4 vCPUs (AMD EPYC).", "The learned potential PET-OMat, screening and relaxations of candidate slabs, 5 runs (at most 128 atoms): from 54 s (1 face) to 5.5 min (13 faces) on 16 vCPUs, summing to 11 min.", "r²SCAN relaxation in a fixed cell, 8 runs (cell with vacuum): from 35 s (48 atoms, 6 k-points, 5 steps) to 1.8 min (72 atoms, 3 k-points, 10 steps) on 16 vCPUs (Intel Xeon), summing to 8.6 min.", "r²SCAN single point, 26 runs: from 17 s (48 atoms, 3 k-points, cell with vacuum) to 17 min (120 atoms, 25 k-points, cell with vacuum) on 16 vCPUs (Intel Xeon), summing to 76 min.", "r²SCAN single point, 5 runs (24 atoms): from 21 s (20 k-points) to 67 s (28 k-points) on 4 vCPUs (Intel Xeon), summing to 4.3 min.", "r²SCAN single point with band energies, 4 runs (72 atoms, 8 k-points, cell with vacuum): from 2.5 min to 3.3 min (both of those: bands at 18 k-points) on 16 vCPUs (Intel Xeon), summing to 11 min.", "r²SCAN single point with band energies, 2 runs (24 atoms, bands at 1 k-point): 28 s (16 k-points) and 45 s (36 k-points) on 4 vCPUs (Intel Xeon).", "HSE06 single point (24 atoms, 36 k-points): 45 s on 32 vCPUs (Intel Xeon).", "HSE06 single point, 4 runs (48 atoms, cell with vacuum): from 3.1 min (6 k-points) to 3.7 min (3 k-points) on 16 vCPUs (Intel Xeon), summing to 14 min.", "Together these used 33 vCPU-hours.", "These runs were for 10 cuts of its faces together."]}}